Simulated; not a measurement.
{"formula": "Hf3Pd2PtAl3", "space_group": "P-6", "property": "Bader charges", "method": {"name": "r²SCAN, with Bader's analysis of the density", "program": "our DFT code", "known_error": "In our tests on over 100 crystals, our DFT code's and VASP's mean charges of an element differed by 0.01 e in the median, and by about 0.3 e at most, in perchlorates, where our DFT code's match a calculation with all the electrons."}, "notes": ["Sites are numbered by element in the order of the structure's list, and are given only where an element's atoms differ by 0.05 e or more.", "A Bader charge is not an oxidation state: in a salt it's usually smaller, and in an alloy it also counts how the atoms share the space.", "Our own script averages the atoms' charges, and gives any maximum of the density on a bond between two like atoms of a non-metal or metalloid to those atoms.", "Electrons between the atoms, as in an electride, count as an atom's unless the density has a maximum there.", "The values leave out spin–orbit coupling."], "structure": {"cell": {"a": 7.126, "c": 7.082}, "sites": [["Hf", "3j", 0.0208, 0.4161, 0], ["Hf", "3k", 0.4191, 0.0244, 0.5], ["Pd", "1a", 0, 0, 0], ["Pd", "1b", 0, 0, 0.5], ["Pd", "2h", "1/3", "2/3", 0.2811], ["Pt", "2i", "2/3", "1/3", 0.2187], ["Al", "6l", 0.0015, 0.743, 0.2497]], "relaxed_in": "r²SCAN", "starting_structure": "a guess, made by putting other elements into another crystal's structure, and relaxing or resizing it with learned potentials"}, "values": {"mean_charges_e": {"Hf": 1.68, "Pd": -2.81, "Pt": -3.09, "Al": 1.22}, "charges_of_unlike_sites_e": {"Pd1": -3.13, "Pd2": -3.11, "Pd3": -2.49}, "mean_basin_volumes_Å3": {"Hf": 14.1, "Pd": 27.2, "Pt": 28.9, "Al": 10.1}}, "ground_state": {"method": "r²SCAN", "program": "our DFT code", "energy_above_hull_meV_per_atom": 0, "magnetic_order": "none"}, "run_times": {"this_property": ["Our DFT code, r²SCAN single point with Bader charges (18 atoms, 7×7×7 k-mesh): 20 s on 16 vCPUs (AMD EPYC)."]}}